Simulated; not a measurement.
{"material": "P-3m1 GeSb₄Te₇(0001) on Pbcn BiVO₄(010)", "family": "junctions of semiconductors and insulators", "design": {"substrate": "BiVO4 Pbcn", "film": "GeSb4Te7", "fit": 1}, "method": "Our DFT code. r²SCAN+rVV10 with PAW at 480 eV and a dipole correction, on two stoichiometric slabs that meet at one interface, in vacuum. A metal's slab is about 12 Å thick, and another's about 18 to 22 Å, or less in the densest crystals. The learned potential PET-MAD, with D3, thins the strained film, relaxes each slab's far face, and searches the placings of a few stored endings. It moves a magnetic metal, and some other magnets, only as a whole, and those thin as a usual metal does. For up to three pairs of endings, DFT then relaxes up to 6 Å on each side of the interface, with the rest of the film rigid, and the same atoms of each slab alone. The values are those of the pair with the highest work of separation less the cost of its two cuts, which is the potential's less what the bare slabs gain in DFT. Band edges are the unstrained bulk crystals' in HSE06, plus spin–orbit shifts from r²SCAN in VASP where an element is as heavy as Cu (in a magnet, only with Se, Br, Te or I). They are lined up by the atoms' potentials in each slab's middle, and followed to the interface along any field there. Where a metal's carriers enter r²SCAN's own bands, they are read just behind the relaxed atoms. The crystals were relaxed once beforehand in VASP's r²SCAN+rVV10, and PET-MAD ranked their faces.", "check_against_measurements": {"summary": "The valence offsets were compared with published measurements on 103 pairs, whatever face was measured, and the conduction offsets on 40, many of them derived from measured gaps. They were 0.91 and 0.93 eV off (root mean square). Half of the valence offsets were within 0.38 eV, but 19 missed by over 1 eV, and the worst by 3.9 eV. Sorted afterwards, those with a face that is said to be made neutral by a partly filled plane, or with a warning of a field, did no better than predicting no change, and those with a gap of over 6 eV were about 1.2 eV off. The work and the dipole are unchecked. About a fifth of the library was added after this comparison: most of its magnets, ordered alloys and semimetals, every crystal of over 24 atoms, and those with Pr, Nd or a noble gas.", "properties": {"valence offset": {"bar": "missed, with a mean error in a change of 0.92 eV, against a bar of 0.35 and 1.76 for predicting no change", "least_change_taken_as_resolved": "0.95 eV"}, "conduction offset": {"bar": "missed, with a mean error in a change of 0.70 eV, against a bar of 0.35 and 1.42 for predicting no change", "least_change_taken_as_resolved": "0.95 eV"}}}, "no_result": "The band edges of bulk GeSb₄Te₇ couldn't be calculated, so no DFT was run on the interface. The electrons did not reach self-consistency.", "run_times": ["r²SCAN+rVV10 potentials and edges of a bulk crystal in our DFT code, 2 runs (12 to 24 atoms): 9 to 17 s each on 16 vCPUs (AMD EPYC).", "HSE06 band edges of a bulk crystal in our DFT code (24 atoms): 12 s on 60 vCPUs (AMD EPYC).", "HSE06 band edges of a bulk crystal in our DFT code (12 atoms): 36 s on 16 vCPUs (AMD EPYC).", "structure search with the learned potential PET-MAD and D3 (204 atoms): 422 s on 16 vCPUs (AMD EPYC)."]}